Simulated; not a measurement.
{"formula": "MgRh3(SO4)6", "space_group": "R3", "property": "plasma frequency and Fermi velocity", "method": {"name": "r²SCAN", "program": "The DFT code and BoltzTraP2 26.3.1", "known_error": "In our tests on 28 metals, its plasma frequencies missed the measured ones by 13% in the median and were mostly too high, most of all in the magnets Fe and FeSn, at 1.7 and 2.6 times the measured."}, "notes": ["BoltzTraP2 interpolated the bands from 294 irreducible k-points. The sums over the Fermi surface are at 300 K, without spin–orbit coupling. The plasma frequency is Drude's, unscreened. All electrons are taken to have one mean free path λ, which isn't calculated. Correlations that make electrons heavier are left out.", "These are the figures of the magnetic order that is given, and can change much with that order.", "The remaining notes are on the crystal's structure and ground state.", "Without a U, r²SCAN can turn an insulating oxide or halide with moments into a metal.", "r²SCAN can give a metal moments that are too large, or that the real one lacks, and can choose the wrong order."], "caution": "The crystal's structure or ground state is in some doubt; see the notes after the results.", "structure": {"cell": {"a": 8.114, "c": 22.311}, "sites": [["Mg", "3a", 0, 0, 0.0001], ["Rh", "3a", 0, 0, 0.2059], ["Rh", "3a", 0, 0, 0.5134], ["Rh", "3a", 0, 0, 0.7146], ["S", "9b", 0.0394, 0.3707, 0.2745], ["S", "9b", 0.0434, 0.6686, 0.7766], ["O", "9b", 0.0098, 0.8023, 0.054], ["O", "9b", 0.0549, 0.2228, 0.9448], ["O", "9b", 0.0939, 0.2331, 0.5622], ["O", "9b", 0.0962, 0.5369, 0.9251], ["O", "9b", 0.1227, 0.4525, 0.3336], ["O", "9b", 0.1689, 0.7168, 0.4381], ["O", "9b", 0.191, 0.764, 0.8246], ["O", "9b", 0.1956, 0.7615, 0.1274]], "relaxed_in": "r²SCAN", "starting_structure": "a guess, made by putting other elements into another crystal's structure, and relaxing or resizing it with learned potentials"}, "values": {"plasma_frequency_eV": 0.35, "rms_fermi_velocity_1e5_m_per_s": 0.4, "resistivity_times_mean_free_path_1e-16_ohm_m2": 178, "lowest_plasma_frequency_eV": 0.32, "highest_plasma_frequency_eV": 0.36, "resistivity_times_mean_free_path_along_best_axis_1e-16_ohm_m2": 166, "resistivity_times_mean_free_path_along_worst_axis_1e-16_ohm_m2": 205, "spin_polarisation_of_current_percent": -100}, "ground_state": {"method": "r²SCAN", "program": "dft", "energy_above_hull_meV_per_atom": 0, "magnetic_order": "ferromagnetic", "kind_of_order_is_decided_in_this_method": false}, "notes_on_the_results": {"notes": ["The plasma frequency is 0.36 eV in the ab plane and 0.32 along c, with a root mean square of 0.35.", "The resistivity times λ is 166 × 10⁻¹⁶ Ω m² in the ab plane and 205 along c, with a harmonic mean of 178.", "The mean plasma frequency is 0.01 eV for the majority spin and 0.35 eV for the minority spin, which add in squares. In these sums the two spins have 0.00 and 0.37 states per eV and atom. With one relaxation time, the current's spin polarisation is 100%, in favour of the minority spin.", "The remaining notes are on the crystal's structure and ground state.", "The magnetic order is undecided, since the lowest states are too close to rank with confidence.", "The Rh ions lie on a symmetry axis and, by a rough count from the net moment, may have their d level partly filled. Uniform strains that split it led to no clearly lower state, but no run started from a Jahn–Teller distortion that alternates from ion to ion. So r²SCAN could have missed a gap that needs such a distortion, or an order of the orbitals or charges.", "The ground state's Fermi level lies less than 0.1 eV below a gap of about 1.9 eV, with 1 hole between them for every 34 atoms. A functional without exact exchange, or a high symmetry, can spread out a carrier that the real crystal traps."]}, "run_times": {"this_property": ["r²SCAN single point with band energies, 5 runs (34 atoms, 6×6×6 k-mesh, spin-polarised): from 95 s (bands at 40 k-points) to 4.0 min (bands at 320 k-points) on 16 vCPUs (AMD EPYC), summing to 14 min.", "BoltzTraP2, band interpolation and Boltzmann transport, 3 runs (34 atoms, 13 bands): from 3 s (40 irreducible k-points) to 5 s (294 irreducible k-points) on 4 vCPUs (AMD EPYC), summing to 12 s.", "Together these used 3.7 vCPU-hours."]}}